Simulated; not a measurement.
{"material": "F-43m ZnTe(110) on I-42d AgInSe₂(110)", "family": "junctions of semiconductors and insulators", "design": {"substrate": "AgInSe2", "film": "ZnTe", "fit": 1}, "method": "One abrupt interface between two stoichiometric slabs in vacuum, at 0 K, with the film strained to the substrate. Indices are on the axes of each space group's standard setting. Each crystal was relaxed beforehand in r²SCAN+rVV10 in VASP. The learned potential PET-MAD ranked its faces and endings, and with D3 chose the arrangement, and but for magnetic metals and some other magnets set the film's thinning and inner displacements and each slab's far face, which DFT holds as they are. r²SCAN+rVV10 in our DFT code (PAW, 480 eV, dipole correction) relaxed up to 6 Å on each side of the interface, and the same atoms of each slab alone, for up to three pairs of endings. The values are those of the pair with the highest work of separation less the cost of its two cuts, which is the potential's less what the bare slabs gain in DFT. Band edges are those of the unstrained bulk crystals in HSE06, plus any spin–orbit shift from r²SCAN in VASP, lined up by the atoms' potentials in each slab's middle, and followed to the interface along any field there.", "check_against_measurements": {"summary": "The valence offsets were compared with published measurements on 103 pairs, whatever face was measured, and the conduction offsets on 40, many of them derived from measured gaps. They were 0.91 and 0.93 eV off (root mean square). Half of the valence offsets were within 0.38 eV, but 19 missed by over 1 eV, and the worst by 3.9 eV. Sorted afterwards, those with a face that is said to be made neutral by a partly filled plane, or with a warning of a field, did no better than predicting no change, and those with a gap of over 6 eV were about 1.2 eV off. The work and the dipole are unchecked. About a fifth of the library was added after this comparison: most of its magnets, ordered alloys and semimetals, every crystal of over 24 atoms, and those with Pr, Nd or a noble gas.", "properties": {"valence offset": {"bar": "missed, with a mean error in a change of 0.92 eV, against a bar of 0.35 and 1.76 for predicting no change", "least_change_taken_as_resolved": "0.95 eV"}, "conduction offset": {"bar": "missed, with a mean error in a change of 0.70 eV, against a bar of 0.35 and 1.42 for predicting no change", "least_change_taken_as_resolved": "0.95 eV"}}}, "known_limit": "Our DFT code often warns that a k-mesh, which is shifted off Γ, lacks the crystal's symmetry. For 107 bulk crystals with that warning, the HSE06 gaps were within 0.1 eV of VASP's. Its effect on the slabs is untested.", "warnings": ["Nothing tests how far the two crystals would react in time, or whether this interface could be grown. Other faces, endings or oxygen contents can give very different values."], "substrate": {"formula": "AgInSe2", "space_group": "I-42d", "lattice_lengths_A": [6.128, 6.128, 11.779], "face": "(110)", "cells_in_the_ending": 1, "outer_planes_before_relaxing": "AgInSe₂, AgInSe₂ at 2.2 Å", "on_the_relaxed_bare_face": "each element's outermost atom lies at a depth of 0.0 Å for Se, 1.1 Å for In and 1.2 Å for Ag", "hse06_gap_eV": 0.88, "r2scan_rvv10_gap_without_spin_orbit_coupling_eV": 0.36, "spin_orbit_coupling_included": true, "bare_ionisation_energy_eV": 5.92, "bare_electron_affinity_eV": 5.03}, "film": {"formula": "ZnTe", "space_group": "F-43m", "lattice_lengths_A": [6.085, 6.085, 6.085], "face": "(110)", "cells_in_the_ending": 1, "outer_planes_before_relaxing": "ZnTe, ZnTe at 2.2 Å", "on_the_relaxed_bare_face": "each element's outermost atom lies at a depth of 0.0 Å for Te and 0.7 Å for Zn", "note": "The lattice lengths are the unstrained crystal's, and the bare levels the strained film's.", "hse06_gap_eV": 2.03, "r2scan_rvv10_gap_without_spin_orbit_coupling_eV": 1.83, "spin_orbit_coupling_included": true, "bare_ionisation_energy_eV": 5.35, "bare_electron_affinity_eV": 3.32}, "fit": "2 cells of ZnTe(110) on 1 of AgInSe₂(110), with [1-12] along [1-11], in 51.0 Å² and 80 atoms; the film is strained by +0.7% and −3.2% in the plane and +1.4% along its normal", "values": {"valence_offset_eV": 0.37, "conduction_offset_eV": 1.53, "work_of_separation_J_per_m2": 0.89, "shortest_distance_across_A": 2.41, "interface_dipole_eV": -0.19, "alignment": "staggered (type II), with the lower conduction edge in AgInSe₂ and the higher valence edge in ZnTe"}, "standard_errors": {}, "definitions": {"valence_offset_eV": "The film's valence edge less the substrate's.", "conduction_offset_eV": "The film's conduction edge less the substrate's.", "work_of_separation_J_per_m2": "The energy to part the interface into two relaxed slabs, with the film still strained.", "shortest_distance_across_A": "The shortest distance between an atom of the substrate and one of the film.", "interface_dipole_eV": "How far joining raises the film's levels against the substrate's, from where a common vacuum level puts them."}, "search": ["the learned potential PET-MAD, with D3's dispersion, relaxed 32 placings, and has a work of separation of 0.93 J/m² for this one", "AgInSe₂ ends, before relaxing and in one cell of its face, in AgInSe₂, AgInSe₂ at 2.2 Å", "ZnTe ends, before relaxing and in one cell of its face, in ZnTe, ZnTe at 2.2 Å"], "other_endings": [], "bonding": "shortest distance across 2.41 Å (Zn–Se, the film's atom first); contacts within 1.17 times their covalent radii and 0.7 Å of both atoms' shortest: Zn–Se 3.9 per nm² at 2.41–2.49 Å, Te–Ag 2.0 per nm² at 2.72 Å, Te–In 2.0 per nm² at 2.81 Å", "structure": {"cell_A": [[7.312, 0.0, 0.0], [-2.176, 6.981, 0.0], [0.0, 0.0, 56.0]], "symbols": "Se Ag In Se Se Ag In Se Se Ag In Se Se Ag In Se Se Ag In Se Se Ag In Se Se Ag In Se Se Ag In Se Se Ag In Se Se Ag In Se Se Ag In Se Zn Te Zn Te Zn Te Zn Te Zn Te Zn Te Zn Te Zn Te Zn Te Zn Te Zn Te Zn Te Zn Te Zn Te Zn Te Zn Te Zn Te Zn Te", "substrate_atoms": 44, "positions_from_the_learned_potential_A": [[2.7, 6.18, 7.04], [2.33, 3.94, 8.21], [6.84, 0.23, 8.17], [0.02, 2.69, 7.59], [-0.86, 6.19, 9.71], [1.83, 6.79, 9.42], [-1.11, 3.61, 9.72], [3.83, 2.53, 9.8], [0.09, 2.65, 11.84], [7.29, 0.0, 11.87], [2.56, 3.46, 11.87], [2.64, 6.07, 11.86], [3.74, 2.6, 14.01], [6.22, 3.49, 14.03], [3.66, 0.0, 14.03], [-0.98, 6.13, 14.05], [2.68, 6.13, 16.17], [2.57, 3.49, 16.2], [7.31, 0.0, 16.2], [0.08, 2.6, 16.22], [-1.0, 6.09, 18.34], [3.66, 0.0, 18.36], [6.22, 3.49, 18.36], [3.77, 2.64, 18.39], [0.11, 2.64, 20.51], [7.31, 0.0, 20.53], [2.57, 3.49, 20.53], [2.65, 6.09, 20.55], [3.74, 2.6, 22.67], [6.22, 3.49, 22.7], [3.66, 0.0, 22.7], [-0.98, 6.13, 22.72], [2.67, 6.11, 24.84], [2.5, 3.48, 24.82], [5.12, 6.97, 24.84], [0.04, 2.59, 24.92], [-0.98, 6.08, 26.96], [1.5, 6.97, 27.03], [6.15, 3.5, 27.04], [3.71, 2.63, 27.03], [0.1, 2.59, 29.19], [5.08, 6.91, 29.11], [2.57, 3.56, 29.16], [2.6, 6.11, 29.24], [5.97, 3.62, 48.23], [-1.01, 6.07, 48.96], [-2.03, 6.81, 46.66], [0.22, 2.46, 46.53], [1.6, 6.83, 44.36], [-0.88, 5.96, 44.41], [-2.05, 6.82, 42.21], [0.22, 2.46, 42.21], [-0.96, 3.33, 40.03], [-0.87, 5.95, 40.03], [-2.05, 6.82, 37.85], [0.22, 2.46, 37.85], [-0.96, 3.33, 35.66], [-0.87, 5.95, 35.69], [-2.04, 6.8, 33.51], [0.21, 2.45, 33.46], [-0.94, 3.42, 31.29], [-0.91, 6.0, 31.33], [3.4, 0.13, 48.23], [3.73, 2.58, 48.96], [2.71, 3.32, 46.66], [2.79, 5.95, 46.53], [-0.97, 3.34, 44.36], [3.86, 2.47, 44.41], [2.69, 3.33, 42.21], [2.78, 5.95, 42.21], [1.61, 6.82, 40.03], [3.87, 2.46, 40.03], [2.69, 3.33, 37.85], [2.78, 5.95, 37.85], [1.6, 6.82, 35.67], [3.88, 2.46, 35.67], [2.68, 3.35, 33.52], [2.79, 5.96, 33.5], [1.56, 6.74, 31.31], [3.9, 2.43, 31.37]], "relaxed_positions_A": [[2.7, 6.18, 7.04], [2.33, 3.94, 8.21], [6.84, 0.23, 8.17], [0.02, 2.69, 7.59], [-0.86, 6.19, 9.71], [1.83, 6.79, 9.42], [-1.11, 3.61, 9.72], [3.83, 2.53, 9.8], [0.09, 2.65, 11.84], [7.29, 0.0, 11.87], [2.56, 3.46, 11.87], [2.64, 6.07, 11.86], [3.74, 2.6, 14.01], [6.22, 3.49, 14.03], [3.66, 0.0, 14.03], [-0.98, 6.13, 14.05], [2.68, 6.13, 16.17], [2.57, 3.49, 16.2], [7.31, 0.0, 16.2], [0.08, 2.6, 16.22], [-1.0, 6.09, 18.34], [3.66, 0.0, 18.36], [6.22, 3.49, 18.36], [3.77, 2.64, 18.39], [0.11, 2.64, 20.51], [7.31, 0.0, 20.53], [2.57, 3.49, 20.53], [2.65, 6.09, 20.55], [3.74, 2.6, 22.67], [6.22, 3.49, 22.7], [3.66, 0.0, 22.7], [-0.98, 6.13, 22.72], [2.66, 6.12, 24.83], [2.52, 3.48, 24.83], [5.11, 6.97, 24.84], [0.04, 2.59, 24.92], [-1.0, 6.09, 26.95], [1.5, 6.97, 27.04], [6.15, 3.5, 27.04], [3.71, 2.63, 27.03], [0.1, 2.6, 29.18], [5.09, 6.91, 29.13], [2.56, 3.56, 29.17], [2.6, 6.11, 29.23], [5.97, 3.62, 48.24], [-1.01, 6.07, 48.97], [-2.03, 6.81, 46.67], [0.22, 2.46, 46.54], [1.6, 6.83, 44.37], [-0.88, 5.97, 44.42], [-2.05, 6.82, 42.22], [0.22, 2.46, 42.22], [-0.96, 3.33, 40.04], [-0.87, 5.95, 40.04], [-2.05, 6.82, 37.86], [0.22, 2.46, 37.86], [-0.95, 3.33, 35.66], [-0.87, 5.95, 35.7], [-2.03, 6.8, 33.52], [0.21, 2.46, 33.46], [-0.94, 3.42, 31.29], [-0.91, 6.0, 31.34], [3.4, 0.13, 48.24], [3.73, 2.58, 48.97], [2.71, 3.32, 46.67], [2.79, 5.95, 46.54], [-0.97, 3.34, 44.37], [3.86, 2.48, 44.42], [2.69, 3.33, 42.22], [2.78, 5.95, 42.22], [1.61, 6.82, 40.04], [3.87, 2.46, 40.04], [2.69, 3.33, 37.86], [2.78, 5.95, 37.86], [1.61, 6.81, 35.68], [3.88, 2.46, 35.68], [2.68, 3.35, 33.53], [2.79, 5.96, 33.5], [1.57, 6.73, 31.32], [3.9, 2.43, 31.36]], "largest_force_eV_per_A": 0.016}, "run_times": ["structure search with the learned potential PET-MAD and D3 (80 atoms): 93 s on 16 vCPUs (AMD EPYC).", "r²SCAN+rVV10 potentials and edges of a bulk crystal in our DFT code, 2 runs (2 to 8 atoms): 4 to 7 s each on 16 vCPUs (AMD EPYC).", "HSE06 band edges of a bulk crystal in our DFT code, 2 runs (2 to 8 atoms): 14 to 26 s each on 16 vCPUs (AMD EPYC, Intel Xeon).", "r²SCAN+rVV10 relaxation of a slab in our DFT code, 3 runs (36 to 80 atoms): 32 to 147 s each on 16 vCPUs (AMD EPYC, Intel Xeon).", "r²SCAN+rVV10 single point of a slab in our DFT code, 3 runs (36 to 80 atoms): 39 to 219 s each on 16 vCPUs (Intel Xeon)."]}